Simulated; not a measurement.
{"formula": "Mg6SnO8", "space_group": "Fm-3m", "property": "infrared spectrum", "method": {"name": "r²SCAN, from the harmonic vibrations at Γ and the Born charges", "program": "dft", "known_error": "In our tests of r²SCAN on 200 measured infrared and Raman lines of 41 crystals, half of the frequencies were within 1.6% and nine in ten within 7%, soft ones worst, but no intensity was compared with a measurement."}, "notes": ["By symmetry, the optical modes are A1g + Eg + 2T2g, seen in Raman spectra alone; 6T1u, seen in infrared spectra alone; and A2u + Eu + T1g + 3T2u, seen in neither.", "Only a few kinds of bond are examined in naming a mode's motion, so it may also stretch others.", "The lines are at their harmonic, transverse frequencies. Stability away from Γ wasn't calculated. Intensities are areas, averaged over directions and for a mole of the formula as it's written. A relative one has the largest as 100, and is null where symmetry forbids the line. Only the main shares of the kinetic energy are given.", "The values leave out spin–orbit coupling.", "The remaining notes are on the crystal's structure and ground state.", "The gap in r²SCAN is typically 20 to 30% too narrow, by our tests."], "caution": "Some of these results are doubtful; see the notes after them.", "values": {"infrared_active_lines": 6, "strongest_line_cm-1": 371, "its_intensity_km_per_mol": 4204, "total_intensity_km_per_mol": 8665, "highest_polar_longitudinal_frequency_cm-1": 694, "lines": [{"frequency_cm-1": 179, "symmetry": "T2u", "relative_intensity": null, "raman_active": false, "kinetic_energy": "Mg 97%"}, {"frequency_cm-1": 195, "symmetry": "T1u", "relative_intensity": 0, "raman_active": false, "kinetic_energy": "Sn 49%, Mg 39%"}, {"frequency_cm-1": 255, "symmetry": "Eu", "relative_intensity": null, "raman_active": false, "kinetic_energy": "Mg 100%"}, {"frequency_cm-1": 308, "symmetry": "T2u", "relative_intensity": null, "raman_active": false, "kinetic_energy": "Mg 88%"}, {"frequency_cm-1": 310, "symmetry": "T1g", "relative_intensity": null, "raman_active": false, "kinetic_energy": "O 100%", "motion": "stretches Mg–O"}, {"frequency_cm-1": 335, "symmetry": "T2g", "relative_intensity": null, "raman_active": true, "kinetic_energy": "O 100%", "motion": "stretches Mg–O"}, {"frequency_cm-1": 359, "symmetry": "T1u", "relative_intensity": 85, "raman_active": false, "kinetic_energy": "Mg 73%, O 26%", "motion": "stretches Mg–O"}, {"frequency_cm-1": 371, "symmetry": "T1u", "relative_intensity": 100, "raman_active": false, "kinetic_energy": "Mg 63%, O 37%", "motion": "stretches Mg–O"}, {"frequency_cm-1": 398, "symmetry": "T2u", "relative_intensity": null, "raman_active": false, "kinetic_energy": "O 85%", "motion": "stretches Mg–O"}, {"frequency_cm-1": 432, "symmetry": "T1u", "relative_intensity": 3, "raman_active": false, "kinetic_energy": "O 50%, Mg 50%", "motion": "stretches Mg–O"}, {"frequency_cm-1": 500, "symmetry": "Eg", "relative_intensity": null, "raman_active": true, "kinetic_energy": "O 100%", "motion": "stretches Sn–O"}, {"frequency_cm-1": 510, "symmetry": "T1u", "relative_intensity": 0, "raman_active": false, "kinetic_energy": "O 59%, Mg 33%"}, {"frequency_cm-1": 532, "symmetry": "A2u", "relative_intensity": null, "raman_active": false, "kinetic_energy": "Mg 100%"}, {"frequency_cm-1": 546, "symmetry": "T2g", "relative_intensity": null, "raman_active": true, "kinetic_energy": "O 100%", "motion": "stretches Mg–O"}, {"frequency_cm-1": 594, "symmetry": "T1u", "relative_intensity": 17, "raman_active": false, "kinetic_energy": "O 83%", "motion": "stretches Sn–O"}, {"frequency_cm-1": 637, "symmetry": "A1g", "relative_intensity": null, "raman_active": true, "kinetic_energy": "O 100%", "motion": "stretches Sn–O"}]}, "structure": {"cell": {"a": 8.537}, "sites": [["Mg", "24d", 0, 0.25, 0.25], ["Sn", "4a", 0, 0, 0], ["O", "8c", 0.25, 0.25, 0.25], ["O", "24e", 0.2391, 0, 0]], "relaxed_in": "r²SCAN", "starting_structure": "a guess, made by putting other elements into a known structure and scaling its cell"}, "ground_state": {"method": "r²SCAN", "program": "dft", "energy_above_hull_meV_per_atom": 64, "magnetic_order": "none"}, "notes_on_the_results": {"notes": ["The second strongest line, at 359 cm⁻¹, is 85% as strong as the strongest, so a small error could make them change places.", "The Born charges, as means over directions and each element's atoms, are 2.01 for Mg, 3.30 for Sn and −1.92 for O. A line's dipole needn't follow from the mean Born charges, since their principal values run from 1.58 to 2.44 for Mg. A flat surface's strongest phonon polariton, at which the permittivity is −1, lies at 651 cm⁻¹."]}, "run_times": {"this_property": ["r²SCAN DFPT Γ-point phonons, permittivity and Born charges with their ground state (15 atoms, 4×4×4 k-mesh, further k-points of its own for the field's response): 16 s on 16 vCPUs (AMD EPYC)."]}}